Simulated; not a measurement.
{"property": "ideal tensile strength", "host": "Ru", "host_structure": "hcp", "load": "tension along [0 0 0 1]", "guest": "Y on 1 of 16 Ru sites", "cell": "Ru15Y", "series": ["The ideal strength of hcp Ru in tension along [0 0 0 1], with a guest on 1 of 16 Ru sites", "The ideal strength of hcp Ru in tension along [0 0 0 1], by its share of Y on Ru sites"], "definition": "The crystal is stretched along [0 0 0 1], which is z, with its atoms and the other five stresses relaxed. The x axis is along [2 -1 -1 0]. The guests form an ordered, neutral superlattice, whether or not so much would dissolve. Its planes of guests can set the peak, so a random solution's strength may be quite different. The ideal strength is the first peak of the true stress against the engineering strain, along a path that keeps the cell's periodicity and the symmetry that the load leaves. It is an upper bound for a crystal with no defects, and real ones usually fail far below it.", "method": "r²SCAN, PBEsol and RPBE each relaxed the crystal and followed its own path, in VASP 6.6.1 (a patched build), in a cell of 16 atoms with 486 k-points and Methfessel–Paxton smearing of 0.2 eV. All values are from plane waves to 600 eV and the PAW datasets Ru_sv_GW and Y_sv. Stresses were corrected for the basis's Pulay stress. An optimiser of ours relaxed whatever the load's symmetry leaves free, until what was left should change the stress by about 1% or 0.02 GPa, though a point, even the peak, can be some 6% high where the crystal is about to give way. The highest point was then nudged, within that symmetry, and relaxed again more tightly. A fall of under 2% or 0.12 GPa isn't counted as a peak. The peak is the highest calculated point, so its strain can be off by half a step, and its stress can be about 2% low. The runs had no spin. With no load, the cell was also relaxed from a shake, which found nothing over 0.015 eV lower. The pure host that it's compared with was followed in the same supercell, with only the symmetry of the guest's site, so that it too can give way by a soft phonon that those allow. The pure host's path, on its own usual k-mesh, was tested near its highest stress, and further back if it was unstable there. The test took the phonons by finite displacements (Phonopy), at the 18 wavevectors of a supercell of 36 atoms with 216 k-points, and long waves in every direction from the elastic constants under that stress. It misses instabilities at other wavevectors, and any that has healed by that strain. Wavevectors are in the conventional cell's reciprocal vectors. There is no spin–orbit coupling, zero-point motion or temperature.", "known_errors": "Values of this sort haven't been checked against measurements. In a sample of cases, a finer k-mesh with less smearing moved most peaks by under 1%, but several metals' by up to 7%. Where a curve pauses, the mesh can also decide whether that pause counts as the first peak, and so change the value severalfold. Single points in a second code, our DFT code, on the same structures gave most peak stresses within 2%, and all over 1 GPa within 6%. A metal's first slope is less certain than its peak. In tests of a metal with a guest, the finer mesh moved changes from the pure host of under 20% by up to 2 percentage points, so a smaller change means little.", "doubts": ["Some of these results are doubtful; see the notes after them."], "peak_stress_GPa": {"r2SCAN": 28.4, "PBEsol": 31.2, "RPBE": 25.6}, "agreement": "The methods span 5.6 GPa, or 20% of their mean size.", "strain_at_the_peak_percent": {"r2SCAN": 17.5, "PBEsol": 15.0, "RPBE": 15.0}, "how_the_path_ends": {"r2SCAN, PBEsol and RPBE": "The stress passes through a smooth peak."}, "earlier_instability": "Whether a distortion that the path forbids sets in earlier wasn't tested. In r²SCAN, in the pure host, the path becomes unstable at about 7.2% strain and 34.7 GPa, which is 65% of its highest stress of 53.2 in its own cell, by a soft phonon at q = (0, 0.333, 0). So the guest's cell may not reach its peak either.", "pure_host_peak_stress_on_the_same_k_points_GPa": {"r2SCAN": 45.5, "PBEsol": 47.7, "RPBE": 39.8}, "change_from_the_pure_host_percent": {"r2SCAN": -37.6, "PBEsol": -34.6, "RPBE": -35.7}, "agreement_on_the_change": "The methods agree on the sign. They span 3 percentage points, or 8% of their mean size.", "unstrained_crystal": {"space_group": "P-6m2 (187)", "conventional_cell_to_which_the_indices_refer_as_a_mean_over_the_supercell": {"r2SCAN": {"a_ang": 2.737, "c_ang": 4.352, "gamma": 120.0}, "PBEsol": {"a_ang": 2.722, "c_ang": 4.331, "gamma": 120.0}, "RPBE": {"a_ang": 2.769, "c_ang": 4.404, "gamma": 120.0}}, "volume_that_the_guest_adds_good_to_about_1_r2SCAN_ang3": 10.0, "structure_r2SCAN": {"cell_ang": [[5.474, 0.0, 0.0], [-2.737, 4.74, 0.0], [0.0, 0.0, 8.704]], "atoms_ang": ["Ru 1.412 0.765 3.375", "Ru 0.000 1.580 5.440", "Ru 1.412 0.765 7.505", "Ru -1.374 3.947 1.088", "Ru 0.000 3.211 3.375", "Ru -1.416 3.923 5.440", "Ru 0.000 3.211 7.505", "Ru 2.737 1.587 1.088", "Ru 4.061 0.765 3.375", "Ru 2.737 1.635 5.440", "Ru 4.061 0.765 7.505", "Ru 1.374 3.947 1.088", "Ru 2.737 3.160 3.224", "Ru 1.416 3.923 5.440", "Ru 2.737 3.160 7.657", "Y 0.000 1.580 1.088"]}}, "path_r2SCAN": {"columns": ["strain_percent", "stress_GPa", "energy_meV_per_atom", "volume_change_percent", "strain_along_x_percent", "strain_along_y_percent", "the_Ru–Ru_bond_that_stretches_most_ang"], "rows": ["0.0 | -0.02 | 0.0 | 0.0 | 0.0 | 0.0 | 2.691", "1.0 | 4.22 | 1.9 | 0.5 | -0.2 | -0.2 | 2.71", "2.5 | 10.1 | 11.2 | 1.3 | -0.6 | -0.6 | 2.739", "5.0 | 18.3 | 42.2 | 2.7 | -1.1 | -1.1 | 2.796", "7.5 | 24.0 | 87.9 | 4.2 | -1.5 | -1.5 | 2.879", "10.0 | 26.8 | 142.2 | 5.7 | -2.0 | -2.0 | 2.989", "12.5 | 27.8 | 199.6 | 7.2 | -2.4 | -2.4 | 3.088", "15.0 | 28.4 | 258.2 | 8.7 | -2.8 | -2.8 | 3.175", "17.5 | 28.4 | 317.0 | 10.0 | -3.2 | -3.2 | 3.262", "20.0 | 27.6 | 374.5 | 11.5 | -3.6 | -3.6 | 3.344"]}, "path_PBEsol_strain_percent_and_stress_GPa": "0.0 0.0; 1.0 4.45; 2.5 10.6; 5.0 19.3; 7.5 25.8; 10.0 29.4; 12.5 30.8; 15.0 31.2; 17.5 31.0; 20.0 30.3", "path_RPBE_strain_percent_and_stress_GPa": "0.0 0.02; 1.0 3.81; 2.5 9.05; 5.0 16.4; 7.5 21.4; 10.0 24.2; 12.5 25.2; 15.0 25.6; 17.5 25.5; 20.0 24.8", "at_the_highest_stress_r2SCAN": {"space_group": "P-6m2 (187)", "stresses_xx_yy_zz_yz_xz_xy_GPa_tension_positive": [-0.03, -0.03, 28.4, 0.0, 0.0, 0.0], "bonds_in_the_cell_with_their_lengths_unstrained_and_here_ang": ["6 Ru–Ru: 2.69 to 3.26", "12 Ru–Ru: 2.77 to 3.32", "6 Ru–Y: 2.81 to 3.32", "12 Ru–Ru: 2.60 to 2.67", "6 Ru–Ru: 2.65 to 2.69", "6 Ru–Ru: 2.63 to 2.65", "12 Ru–Ru: 2.74 to 2.75", "5 more sets", "3 Ru–Ru: 2.64 to 2.53", "3 Ru–Ru: 2.75 to 2.62", "6 Ru–Ru: 2.82 to 2.65"], "structure": {"cell_ang": [[5.297, 0.0, 0.0], [-2.649, 4.588, 0.0], [0.0, 0.0, 10.227]], "atoms_ang": ["Ru 1.323 0.765 4.224", "Ru 0.000 1.529 6.392", "Ru 1.323 0.765 8.561", "Ru -1.310 3.831 1.278", "Ru 0.000 3.057 4.224", "Ru -1.384 3.788 6.392", "Ru 0.000 3.057 8.561", "Ru 2.649 1.513 1.278", "Ru 3.974 0.765 4.224", "Ru 2.649 1.598 6.392", "Ru 3.974 0.765 8.561", "Ru 1.310 3.831 1.278", "Ru 2.649 3.058 3.475", "Ru 1.384 3.788 6.392", "Ru 2.649 3.058 9.309", "Y 0.000 1.529 1.278"]}}, "notes_on_the_results": {"doubts": ["At the highest stress, r²SCAN has a state with moments of up to 0.44 μB that is 7.4 meV an atom lower. On the same structure its stress is about 27.8 GPa, against 28.4 without spin."]}, "run_times": ["r²SCAN relaxation of the crystal, in VASP, 2 runs (2 atoms): 38 to 491 s each on 16 vCPUs (AMD EPYC).", "r²SCAN relaxations of the crystal with its guest, in VASP (16 atoms): 3,570 s on 32 vCPUs (Intel Xeon).", "r²SCAN relaxations along the path, in VASP, 14 runs (16 atoms): 1,211 to 2,616 s each on 32 vCPUs (AMD EPYC, Intel Xeon).", "r²SCAN relaxations along the path, in VASP (2 atoms): 994 s on 16 vCPUs (AMD EPYC).", "r²SCAN phonons and stiffness of the unstrained crystal, in VASP (36 atoms): 9,406 s on 32 vCPUs (AMD EPYC).", "r²SCAN phonons and stiffness of the strained crystal, in VASP, 4 runs (36 atoms): 5,567 to 13,178 s each on 32 vCPUs (AMD EPYC, Intel Xeon).", "r²SCAN relaxation of the crystal, in VASP (16 atoms): 401 s on 32 vCPUs (Intel Xeon).", "r²SCAN single point at the peak, and a trial of moments, in VASP (16 atoms): 1,789 s on 32 vCPUs (AMD EPYC).", "PBEsol relaxation of the crystal, in VASP, 2 runs (16 atoms): 425 to 929 s each on 32 vCPUs (AMD EPYC).", "PBEsol relaxations along the path, in VASP, 8 runs (16 atoms): 1,238 to 1,646 s each on 32 vCPUs (AMD EPYC).", "RPBE relaxation of the crystal, in VASP, 2 runs (16 atoms): 313 to 1,098 s each on 32 vCPUs (AMD EPYC, Intel Xeon).", "RPBE relaxations along the path, in VASP, 9 runs (16 atoms): 1,221 to 1,871 s each on 32 vCPUs (AMD EPYC, Intel Xeon)."]}